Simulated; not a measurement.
{"formula": "CuPd4Se8", "space_group": "F-43m", "property": "plasma frequency and Fermi velocity", "method": {"name": "r²SCAN", "program": "The DFT code and BoltzTraP2 26.3.1", "known_error": "In our tests on 28 metals, its plasma frequencies missed the measured ones by 13% in the median and were mostly too high, most of all in the magnets Fe and FeSn, at 1.7 and 2.6 times the measured."}, "notes": ["BoltzTraP2 interpolated the bands from 35 irreducible k-points. The sums over the Fermi surface are at 300 K, without spin–orbit coupling. The plasma frequency is Drude's, unscreened. All electrons are taken to have one mean free path λ, which isn't calculated. Correlations that make electrons heavier are left out."], "values": {"plasma_frequency_eV": 2.58, "rms_fermi_velocity_1e5_m_per_s": 3.75, "resistivity_times_mean_free_path_1e-16_ohm_m2": 28.1}, "structure": {"cell": {"a": 10.414}, "sites": [["Cu", "4a", 0, 0, 0], ["Pd", "16e", 0.3774, 0.3774, 0.3774], ["Se", "16e", 0.1332, 0.1332, 0.1332], ["Se", "16e", 0.6171, 0.6171, 0.6171]], "relaxed_in": "r²SCAN", "starting_structure": "a guess, made by putting other elements into a known structure and scaling its cell"}, "ground_state": {"method": "r²SCAN", "program": "dft", "energy_above_hull_meV_per_atom": 18, "magnetic_order": "none"}, "notes_on_the_results": {"notes": ["On their own k-mesh, these sums have 0.39 states per eV and atom at the Fermi level."]}, "run_times": {"this_property": ["r²SCAN single point with band energies, 2 runs (13 atoms, 6×6×6 k-mesh): 22 s (bands at 20 k-points) and 32 s (bands at 35 k-points) on 4 vCPUs (Intel Xeon).", "r²SCAN single point with band energies (13 atoms, 6×6×6 k-mesh, bands at 320 k-points): 1.7 min on 16 vCPUs (Intel Xeon).", "BoltzTraP2, band interpolation and Boltzmann transport, 2 runs (13 atoms, 7 bands): 5 s (20 irreducible k-points) and 5 s (35 irreducible k-points) on 4 vCPUs (AMD EPYC).", "Together these used 32 vCPU-minutes."]}}